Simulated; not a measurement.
{"material": "P-6m2 NbN(10-10) on I-42d CuAlTe₂(110)", "family": "metals on semiconductors and insulators", "design": {"substrate": "CuAlTe2", "film": "NbN P-6m2", "fit": 1}, "method": "One abrupt interface between two stoichiometric slabs in vacuum, at 0 K, with the film strained to the substrate. Indices are on the axes of each space group's standard setting. Each crystal was relaxed beforehand in r²SCAN+rVV10 in VASP. The learned potential PET-MAD ranked its faces and endings, and with D3 chose the arrangement, and but for magnetic metals and some other magnets set the film's thinning and inner displacements and each slab's far face, which DFT holds as they are. r²SCAN+rVV10 in our DFT code (PAW, 480 eV, dipole correction) relaxed up to 6 Å on each side of the interface, and the same atoms of each slab alone, for up to three pairs of endings. The values are those of the pair with the highest work of separation less the cost of its two cuts, which is the potential's less what the bare slabs gain in DFT. Band edges are those of the unstrained bulk crystals in HSE06, plus any spin–orbit shift from r²SCAN in VASP, lined up by the atoms' potentials in each slab's middle, and followed to the interface along any field there.", "check_against_measurements": {"summary": "The barriers were compared with published measurements on 249 pairs, whatever face was measured and with a pair's two barriers related by its measured gap, and were 0.45 eV off for electrons and 0.53 for holes (root mean square), with the largest misses on wide gaps. Their differences between two substrates under one metal beat predicting none, though for electrons only narrowly without the gaps of over 5 eV, but those between two metals on one substrate didn't: they were 0.44 eV off against 0.38, though 70% of those measured at 0.2 eV or more had the right sign. The works were compared with those of 62 pairs, mostly from liquid drops on ceramics or glass and then raised by 28% (the median by which the solid metals' calculated surface energies exceed their liquids' measured surface tensions), and were 0.76 J/m² too high on average, most of all on nitrides, SiC and diamond, and their differences were worse than predicting none (1.04 against 0.54 J/m²). The dipole is unchecked. Where two metals' barriers were calculated to differ by 0.65 eV or more, the measured difference was typically a third of that, so a ranking of metals is the calculation's, and may not hold in real contacts. The 25 electron barriers that were calculated at 0.6 eV or less, with 1.5 eV or more for holes, were 0.5 eV too low on average. About a fifth of the library was added after this comparison: most of its magnets, ordered alloys and semimetals, every crystal of over 24 atoms, and those with Pr, Nd or a noble gas. Eleven electron barriers with those metals, seven of them Cr's, were then 0.77 eV off, or 0.43 without Cr on BN, which was 2.2 eV too low. Three more were stopped unfinished.", "properties": {"electron barrier": {"bar": "missed, with an error in a change of substrate of 0.63 eV, against a bar of 0.40 and 1.31 for predicting no change", "least_change_taken_as_resolved": "0.65 eV"}, "hole barrier": {"bar": "missed, with an error in a change of substrate of 0.80 eV, against a bar of 0.40 and 1.71 for predicting no change", "least_change_taken_as_resolved": "0.8 eV"}}, "failed": {"a barrier's change between two metals on one substrate": "an error of 0.44 eV, against a bar of 0.40 and 0.38 for predicting no change", "work of separation": "an error in a change of 1.04 J/m², against a bar of 0.45 and 0.54 for predicting no change"}}, "warnings": ["Nothing tests how far the two crystals would react in time, or whether this interface could be grown. Other faces, endings or oxygen contents can give very different values."], "caution": "Some of these results are doubtful; see the notes after them.", "substrate": {"formula": "CuAlTe2", "space_group": "I-42d", "lattice_lengths_A": [6.017, 6.017, 11.96], "face": "(110)", "cells_in_the_ending": 1, "outer_planes_before_relaxing": "CuAlTe₂, CuAlTe₂ at 2.2 Å", "on_the_relaxed_bare_face": "each element's outermost atom lies at a depth of 0.0 Å for Te, 1.0 Å for Cu and 1.1 Å for Al", "hse06_gap_eV": 2.11, "r2scan_rvv10_gap_without_spin_orbit_coupling_eV": 1.69, "spin_orbit_coupling_included": true, "bare_ionisation_energy_eV": 5.32, "bare_electron_affinity_eV": 3.21}, "film": {"formula": "NbN", "space_group": "P-6m2", "lattice_lengths_A": [2.948, 2.948, 2.873], "face": "(10-10)", "cells_in_the_ending": 1, "outer_planes_before_relaxing": "N, Nb at 0.9 Å, N at 2.6 Å", "on_the_relaxed_bare_face": "each element's outermost atom lies at a depth of 0.0 Å for N and 0.6 Å for Nb", "note": "The lattice lengths are the unstrained crystal's, and the bare levels the strained film's.", "bare_work_function_eV": 5.56}, "fit": "12 cells of NbN(10-10) on 2 of CuAlTe₂(110), with [0001] along [1-10], in 101.8 Å² and 192 atoms; the film is strained by +1.4% and −1.3% in the plane and +0.0% along its normal", "values": {"electron_barrier_eV": 1.66, "hole_barrier_eV": 0.45, "work_of_separation_J_per_m2": 0.68, "shortest_distance_across_A": 1.9, "interface_dipole_eV": 0.7}, "standard_errors": {}, "definitions": {"electron_barrier_eV": "The substrate's conduction edge less the Fermi level.", "hole_barrier_eV": "The Fermi level less the substrate's valence edge.", "work_of_separation_J_per_m2": "The energy to part the interface into two relaxed slabs, with the film still strained.", "shortest_distance_across_A": "The shortest distance between an atom of the substrate and one of the film.", "interface_dipole_eV": "How far joining raises the film's levels against the substrate's, from where a common vacuum level puts them."}, "search": ["the learned potential PET-MAD, with D3's dispersion, relaxed 32 placings, and has a work of separation of 0.69 J/m² for this one", "CuAlTe₂ ends, before relaxing and in one cell of its face, in CuAlTe₂, CuAlTe₂ at 2.2 Å", "NbN ends, before relaxing and in one cell of its face, in N, Nb at 0.9 Å, N at 2.6 Å"], "other_endings": [], "bonding": "shortest distance across 1.90 Å (N–Al, the film's atom first); contacts within 1.17 times their covalent radii and 0.7 Å of both atoms' shortest: N–Al 2.0 per nm² at 1.90 Å, N–Cu 2.0 per nm² at 1.96–2.01 Å, Nb–Te 5.9 per nm² at 3.08–3.40 Å", "structure": {"cell_A": [[4.933, 6.934, 0.0], [-9.745, 6.934, 0.0], [0.0, 0.0, 44.8]], "symbols": "Te Cu Al Te Te Cu Al Te Te Cu Al Te Te Cu Al Te Te Cu Al Te Te Cu Al Te Te Cu Al Te Te Cu Al Te Te Cu Al Te Te Cu Al Te Te Cu Al Te Te Cu Al Te Te Cu Al Te Te Cu Al Te Te Cu Al Te Te Cu Al Te Te Cu Al Te Te Cu Al Te Nb N Nb N Nb N Nb N Nb N Nb N Nb N Nb N Nb N Nb N Nb N Nb N Nb N Nb N Nb N Nb N Nb N Nb N Nb N Nb N Nb N Nb N Nb N Nb N Nb N Nb N Nb N Nb N Nb N Nb N Nb N Nb N Nb N Nb N Nb N Nb N Nb N Nb N Nb N Nb N Nb N Nb N Nb N Nb N Nb N Nb N Nb N Nb N Nb N Nb N Nb N Nb N Nb N Nb N Nb N Nb N Nb N Nb N Nb N Nb N", "substrate_atoms": 72, "positions_from_the_learned_potential_A": [[2.34, 6.09, 7.55], [-2.81, 7.24, 8.25], [1.87, 3.65, 8.34], [-0.09, 2.57, 7.21], [-1.19, 6.0, 9.72], [-0.84, 3.4, 9.5], [1.24, 7.01, 9.71], [-5.91, 9.62, 9.74], [0.06, 2.6, 11.8], [-7.25, 10.41, 11.78], [-2.42, 6.9, 11.84], [2.44, 6.05, 11.87], [-6.08, 9.5, 13.92], [1.26, 6.93, 13.96], [-1.2, 3.47, 13.96], [-1.17, 6.1, 14.0], [2.5, 6.1, 16.05], [-2.41, 6.93, 16.09], [-7.28, 10.4, 16.09], [-0.01, 2.57, 16.12], [-1.21, 6.04, 18.17], [-1.2, 3.47, 18.21], [1.26, 6.93, 18.21], [-6.04, 9.56, 18.25], [0.08, 2.62, 20.22], [-7.22, 10.33, 20.43], [-2.38, 6.92, 20.39], [2.48, 5.98, 20.32], [-6.04, 9.47, 22.55], [1.14, 6.93, 22.27], [-1.16, 3.45, 22.39], [-1.22, 6.06, 22.61], [2.55, 6.22, 24.21], [-4.72, 13.61, 24.75], [2.58, 3.75, 24.7], [0.28, 2.46, 24.24], [-5.0, 6.09, 7.55], [-0.4, 0.31, 8.25], [-0.53, 10.58, 8.34], [-2.5, 9.5, 7.21], [-3.59, 12.93, 9.72], [-3.25, 10.33, 9.5], [-6.09, 7.01, 9.71], [-3.5, 2.68, 9.74], [-2.35, 9.53, 11.8], [-4.85, 3.47, 11.78], [-4.82, 13.83, 11.84], [-4.9, 6.05, 11.87], [1.26, 9.5, 13.92], [-6.08, 6.93, 13.96], [-3.61, 10.4, 13.96], [-8.51, 6.1, 14.0], [-4.84, 6.1, 16.05], [-9.75, 6.93, 16.09], [0.06, 10.4, 16.09], [-2.41, 9.5, 16.12], [-3.62, 12.97, 18.17], [-3.61, 10.4, 18.21], [-6.08, 6.93, 18.21], [-3.63, 2.63, 18.25], [-2.3, 9.54, 20.22], [-4.8, 3.44, 20.42], [-0.0, 0.01, 20.36], [-4.85, 6.02, 20.34], [1.32, 9.46, 22.5], [-6.06, 6.91, 22.41], [-3.65, 10.43, 22.28], [-8.48, 6.1, 22.53], [-4.86, 5.85, 24.31], [-2.53, 6.8, 24.9], [-0.02, 10.24, 24.68], [-2.38, 9.34, 24.19], [-1.47, 5.55, 37.59], [-1.87, 7.57, 36.77], [-2.69, 6.41, 35.07], [-3.09, 8.43, 34.22], [-1.48, 5.54, 32.51], [-1.87, 7.56, 31.67], [-2.69, 6.41, 29.97], [-3.08, 8.43, 29.09], [-3.91, 7.28, 27.39], [-1.86, 7.51, 26.69], [0.96, 3.81, 37.59], [0.57, 5.83, 36.77], [-0.26, 4.68, 35.07], [-0.65, 6.7, 34.22], [0.96, 3.81, 32.51], [0.57, 5.83, 31.67], [-0.24, 4.68, 29.97], [-0.64, 6.71, 29.12], [-1.47, 5.53, 27.41], [0.52, 5.82, 26.74], [-6.35, 9.02, 37.59], [-6.74, 11.03, 36.77], [-7.57, 9.88, 35.07], [1.78, 4.97, 34.22], [-6.35, 9.01, 32.51], [-6.74, 11.03, 31.67], [-7.56, 9.88, 29.97], [1.79, 4.96, 29.08], [0.92, 3.81, 27.4], [-6.75, 10.92, 26.55], [-3.91, 7.28, 37.59], [-4.31, 9.3, 36.77], [-5.13, 8.14, 35.07], [-5.53, 10.17, 34.22], [-3.91, 7.28, 32.51], [-4.3, 9.3, 31.67], [-5.12, 8.15, 29.97], [-5.52, 10.18, 29.11], [-6.34, 8.97, 27.43], [-4.34, 9.3, 26.75], [0.17, 7.86, 37.59], [-0.23, 9.88, 36.77], [-1.05, 8.72, 35.07], [-1.45, 10.74, 34.22], [0.17, 7.85, 32.51], [-0.22, 9.88, 31.67], [-1.05, 8.72, 29.94], [-1.44, 10.74, 29.07], [-2.3, 9.61, 27.28], [-0.13, 9.88, 26.54], [2.61, 6.13, 37.59], [2.21, 8.14, 36.77], [1.39, 6.99, 35.07], [0.99, 9.01, 34.22], [2.61, 6.12, 32.51], [2.21, 8.14, 31.67], [1.4, 6.98, 29.94], [0.98, 9.01, 29.1], [0.21, 7.82, 27.35], [2.2, 8.18, 26.73], [-4.7, 11.33, 37.59], [-5.1, 13.34, 36.77], [-5.92, 12.19, 35.07], [3.43, 7.28, 34.22], [-4.7, 11.32, 32.51], [-5.1, 13.34, 31.67], [-5.92, 12.19, 29.93], [3.43, 7.27, 29.08], [2.57, 6.15, 27.25], [-5.04, 13.35, 26.67], [-2.27, 9.59, 37.59], [-2.66, 11.61, 36.77], [-3.49, 10.46, 35.07], [-3.88, 12.48, 34.22], [-2.27, 9.59, 32.51], [-2.66, 11.61, 31.67], [-3.48, 10.45, 29.94], [-3.88, 12.47, 29.1], [-4.66, 11.3, 27.34], [-2.68, 11.64, 26.72], [-3.12, 3.24, 37.59], [-3.52, 5.25, 36.77], [-4.34, 4.1, 35.07], [-4.73, 6.12, 34.22], [-3.12, 3.23, 32.51], [-3.51, 5.25, 31.67], [-4.34, 4.1, 29.96], [-4.73, 6.12, 29.13], [-5.56, 5.01, 27.32], [-3.46, 5.23, 26.83], [-0.68, 1.5, 37.59], [-1.08, 3.52, 36.77], [-1.9, 2.37, 35.07], [-2.3, 4.39, 34.22], [-0.68, 1.5, 32.51], [-1.08, 3.52, 31.67], [-1.9, 2.36, 29.97], [-2.29, 4.39, 29.18], [-3.07, 3.24, 27.42], [-1.11, 3.54, 26.84], [-7.99, 6.7, 37.59], [-8.39, 8.72, 36.77], [-9.21, 7.57, 35.07], [0.14, 2.66, 34.22], [-7.99, 6.7, 32.51], [-8.38, 8.72, 31.67], [-9.21, 7.56, 29.97], [0.14, 2.65, 29.14], [-0.69, 1.51, 27.37], [-8.35, 8.71, 26.84], [-5.55, 4.97, 37.59], [-5.95, 6.99, 36.77], [-6.78, 5.83, 35.07], [-7.17, 7.86, 34.22], [-5.56, 4.97, 32.51], [-5.95, 6.99, 31.67], [-6.76, 5.82, 29.96], [-7.17, 7.85, 29.18], [-7.97, 6.71, 27.39], [-5.99, 7.04, 26.83]], "relaxed_positions_A": [[2.34, 6.09, 7.55], [-2.81, 7.24, 8.25], [1.87, 3.65, 8.34], [-0.09, 2.57, 7.21], [-1.19, 6.0, 9.72], [-0.84, 3.4, 9.5], [1.24, 7.01, 9.71], [-5.91, 9.62, 9.74], [0.06, 2.6, 11.8], [-7.25, 10.41, 11.78], [-2.42, 6.9, 11.84], [2.44, 6.05, 11.87], [-6.08, 9.5, 13.92], [1.26, 6.93, 13.96], [-1.2, 3.47, 13.96], [-1.17, 6.1, 14.0], [2.5, 6.1, 16.05], [-2.41, 6.93, 16.09], [-7.28, 10.4, 16.09], [-0.01, 2.57, 16.12], [-1.21, 6.04, 18.17], [-1.2, 3.47, 18.21], [1.26, 6.93, 18.21], [-6.04, 9.56, 18.25], [0.06, 2.67, 20.24], [-7.24, 10.37, 20.4], [-2.38, 6.93, 20.39], [2.49, 6.02, 20.33], [-6.05, 9.53, 22.53], [1.19, 7.04, 22.25], [-1.14, 3.47, 22.45], [-1.15, 6.11, 22.6], [2.53, 6.25, 24.23], [-4.77, 13.61, 24.78], [2.62, 3.78, 24.72], [0.32, 2.44, 24.34], [-5.0, 6.09, 7.55], [-0.4, 0.31, 8.25], [-0.53, 10.58, 8.34], [-2.5, 9.5, 7.21], [-3.59, 12.93, 9.72], [-3.25, 10.33, 9.5], [-6.09, 7.01, 9.71], [-3.5, 2.68, 9.74], [-2.35, 9.53, 11.8], [-4.85, 3.47, 11.78], [-4.82, 13.83, 11.84], [-4.9, 6.05, 11.87], [1.26, 9.5, 13.92], [-6.08, 6.93, 13.96], [-3.61, 10.4, 13.96], [-8.51, 6.1, 14.0], [-4.84, 6.1, 16.05], [-9.75, 6.93, 16.09], [0.06, 10.4, 16.09], [-2.41, 9.5, 16.12], [-3.62, 12.97, 18.17], [-3.61, 10.4, 18.21], [-6.08, 6.93, 18.21], [-3.63, 2.63, 18.25], [-2.3, 9.56, 20.2], [-4.81, 3.47, 20.39], [0.02, 0.05, 20.36], [-4.87, 6.04, 20.38], [1.3, 9.57, 22.53], [-6.03, 6.96, 22.46], [-3.64, 10.48, 22.24], [-8.46, 6.14, 22.55], [-4.72, 6.02, 24.38], [-2.31, 6.96, 24.8], [-0.04, 10.34, 24.74], [-2.37, 9.46, 24.19], [-1.47, 5.48, 37.62], [-1.86, 7.5, 36.79], [-2.69, 6.35, 35.1], [-3.08, 8.37, 34.24], [-1.47, 5.48, 32.53], [-1.86, 7.5, 31.69], [-2.68, 6.35, 29.99], [-3.07, 8.36, 29.11], [-3.9, 7.21, 27.4], [-1.86, 7.44, 26.7], [0.97, 3.75, 37.62], [0.57, 5.77, 36.79], [-0.25, 4.61, 35.1], [-0.65, 6.64, 34.24], [0.97, 3.75, 32.53], [0.58, 5.77, 31.69], [-0.24, 4.61, 29.99], [-0.64, 6.65, 29.14], [-1.47, 5.47, 27.43], [0.54, 5.77, 26.81], [-6.34, 8.95, 37.62], [-6.74, 10.97, 36.79], [-7.56, 9.81, 35.1], [1.79, 4.9, 34.24], [-6.34, 8.95, 32.53], [-6.73, 10.97, 31.69], [-7.56, 9.81, 29.99], [1.8, 4.89, 29.1], [0.94, 3.74, 27.41], [-6.74, 10.88, 26.57], [-3.9, 7.22, 37.62], [-4.3, 9.24, 36.79], [-5.12, 8.08, 35.1], [-5.52, 10.1, 34.24], [-3.9, 7.21, 32.53], [-4.3, 9.23, 31.69], [-5.11, 8.08, 29.99], [-5.52, 10.11, 29.13], [-6.33, 8.91, 27.46], [-4.32, 9.24, 26.8], [0.18, 7.8, 37.62], [-0.22, 9.81, 36.79], [-1.04, 8.66, 35.1], [-1.44, 10.68, 34.24], [0.18, 7.79, 32.53], [-0.22, 9.81, 31.69], [-1.04, 8.66, 29.96], [-1.42, 10.67, 29.1], [-2.29, 9.54, 27.31], [-0.14, 9.84, 26.57], [2.61, 6.06, 37.62], [2.22, 8.08, 36.79], [1.39, 6.92, 35.1], [1.0, 8.95, 34.24], [2.61, 6.06, 32.53], [2.22, 8.08, 31.69], [1.4, 6.92, 29.96], [0.99, 8.94, 29.13], [0.2, 7.76, 27.39], [2.2, 8.11, 26.8], [-4.69, 11.26, 37.62], [-5.09, 13.28, 36.79], [-5.92, 12.12, 35.1], [3.43, 7.21, 34.24], [-4.7, 11.26, 32.53], [-5.09, 13.28, 31.69], [-5.92, 12.13, 29.95], [3.45, 7.21, 29.1], [2.59, 6.08, 27.3], [-5.04, 13.29, 26.69], [-2.26, 9.53, 37.62], [-2.66, 11.55, 36.79], [-3.48, 10.39, 35.1], [-3.87, 12.41, 34.24], [-2.26, 9.52, 32.53], [-2.65, 11.55, 31.69], [-3.47, 10.39, 29.96], [-3.88, 12.41, 29.14], [-4.66, 11.24, 27.39], [-2.66, 11.57, 26.81], [-3.11, 3.17, 37.62], [-3.51, 5.19, 36.79], [-4.33, 4.04, 35.1], [-4.73, 6.06, 34.24], [-3.11, 3.17, 32.53], [-3.5, 5.19, 31.69], [-4.33, 4.04, 29.99], [-4.72, 6.06, 29.16], [-5.55, 4.92, 27.41], [-3.47, 5.14, 26.89], [-0.67, 1.44, 37.62], [-1.07, 3.46, 36.79], [-1.89, 2.3, 35.1], [-2.29, 4.32, 34.24], [-0.68, 1.43, 32.53], [-1.07, 3.46, 31.69], [-1.89, 2.29, 29.99], [-2.29, 4.32, 29.2], [-3.07, 3.17, 27.46], [-1.1, 3.48, 26.9], [-7.98, 6.64, 37.62], [-8.38, 8.66, 36.79], [-9.2, 7.5, 35.1], [0.15, 2.59, 34.24], [-7.98, 6.63, 32.53], [-8.38, 8.66, 31.69], [-9.2, 7.5, 29.99], [0.15, 2.59, 29.16], [-0.68, 1.44, 27.39], [-8.33, 8.64, 26.89], [-5.55, 4.91, 37.62], [-5.94, 6.92, 36.79], [-6.77, 5.77, 35.1], [-7.16, 7.79, 34.24], [-5.55, 4.9, 32.53], [-5.94, 6.92, 31.69], [-6.76, 5.76, 29.98], [-7.16, 7.79, 29.19], [-7.99, 6.64, 27.42], [-5.97, 6.93, 26.89]], "largest_force_eV_per_A": 0.024}, "notes_on_the_results": {"known_limit": "Against measurements of liquid metals on crystals with a gap, this method's works of separation did worse than predicting no change. They are those of ideal, clean faces, and can be many times the measured ones, above all on diamond, SiC and nitrides. Our DFT code often warns that a k-mesh, which is shifted off Γ, lacks the crystal's symmetry. For 107 bulk crystals with that warning, the HSE06 gaps were within 0.1 eV of VASP's. Its effect on the slabs is untested. "}, "run_times": ["structure search with the learned potential PET-MAD and D3 (192 atoms): 293 s on 16 vCPUs (AMD EPYC).", "r²SCAN+rVV10 potentials and edges of a bulk crystal in our DFT code (8 atoms): 8 s on 16 vCPUs (AMD EPYC).", "HSE06 band edges of a bulk crystal in our DFT code (8 atoms): 17 s on 16 vCPUs (AMD EPYC).", "r²SCAN+rVV10 relaxation of a slab in our DFT code, 3 runs (72 to 192 atoms): 64 to 1,303 s each on 16 vCPUs (AMD EPYC, Intel Xeon).", "r²SCAN+rVV10 single point of a slab in our DFT code (192 atoms): 758 s on 60 vCPUs (AMD EPYC).", "r²SCAN+rVV10 single point of a slab in our DFT code, 2 runs (72 to 120 atoms): 98 to 102 s each on 16 vCPUs (AMD EPYC, Intel Xeon)."]}